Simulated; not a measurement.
{"formula": "LaAgGa2", "space_group": "Pnma", "property": "orbital make-up of the electronic states", "method": {"name": "r²SCAN, with Löwdin's projections of the states", "program": "our DFT code", "known_error": "In our tests on 61 crystals, our DFT code and VASP agreed within 0.05 eV on a centre and 1 point on a share nine times in ten, but another choice of orbitals often changes a share by 10 to 60% of itself, and typically moves a centre by 0.1 eV, or by 0.3 for an early metal's d and 0.7 for a metal's p."}, "notes": ["Our DFT code projects the states on free atoms' orbitals, made orthogonal by Löwdin's method, and our own script averages over energy, so counts and shares are approximate.", "A shell's centre is the mean energy of the middle 80% of its filled states, over all its element's atoms, and its marks are the means around their 10% and 90% points. Its count includes its share of the bonds, so a formally empty shell has one too.", "Energies are from the Fermi level, and states are counted down to −12 eV, or −17 for La 5d, Ga 4s and Ga 4p. A shell may have gaps between its marks, so its centre is a mean and needn't be a level. Weight in a distant band can pull a mark far out, and the centre too.", "Densities of states are of both spins, and are converged to about 5%, except beside narrow peaks and in dips. Those at the Fermi level are averaged over about 0.1 eV, so beside a steep edge they take in its tail.", "The rest of the states lies in shells that aren't named, such as most elements' outer s, or in no orbital, as between the atoms. Most metals' empty p shells aren't projected on, so their neighbours' counts and shares take in part of that weight.", "The d shell of La is wide enough to take in part of the neighbours' states, so its weight in the filled states and at the Fermi level can be too high.", "The f shell of La is empty in the free atom, so its count is mixed in from other states, and its weight in the filled states and at the Fermi level depends much on the projection."], "values": {"filled_shells": {"La 5d": {"electrons_per_atom": 2.3, "centre_eV": -2.83, "lower_mark_eV": -7.0, "upper_mark_eV": -0.7}, "La 4f": {"electrons_per_atom": 0.2, "centre_eV": -1.83, "lower_mark_eV": -5.3, "upper_mark_eV": -0.4}, "Ag 4d": {"electrons_per_atom": 9.7, "centre_eV": -5.34, "lower_mark_eV": -6.1, "upper_mark_eV": -4.5}, "Ga 4s": {"electrons_per_atom": 1.1, "centre_eV": -6.65, "lower_mark_eV": -8.9, "upper_mark_eV": -2.9}, "Ga 4p": {"electrons_per_atom": 2.1, "centre_eV": -2.88, "lower_mark_eV": -6.9, "upper_mark_eV": -0.9}}, "states_at_the_fermi_level_per_eV_per_atom": 0.097, "mean_states_per_eV_per_atom_in_ranges_from_the_fermi_level": {"−1.5 to 0 eV": 0.38, "−0.3 to 0 eV": 0.11, "0 to 0.3 eV": 0.18, "0 to 1.5 eV": 0.65}, "shares_at_the_fermi_level_percent": {"La 5d": 43, "Ga 4p": 30, "Ga 4s": 9, "La 4f": 7, "Ag 4d": 2, "the rest": 9}, "states_at_the_fermi_level_per_eV_per_atom_of_its_element": {"La 5d": 0.17, "La 4f": 0.029, "Ag 4d": 0.009, "Ga 4s": 0.017, "Ga 4p": 0.057}}, "structure": {"cell": {"a": 7.155, "b": 4.526, "c": 10.446}, "sites": [["La", "4c", 0.2105, 0.25, 0.1679], ["Ag", "4c", 0.4648, 0.25, 0.9024], ["Ga", "4c", 0.0856, 0.25, 0.8507], ["Ga", "4c", 0.2956, 0.25, 0.4624]], "relaxed_in": "r²SCAN", "starting_structure": "a guess, made by putting other elements into another crystal's structure, and relaxing or resizing it with learned potentials"}, "ground_state": {"method": "r²SCAN", "program": "our DFT code", "energy_above_hull_meV_per_atom": 38, "magnetic_order": "none"}, "notes_on_the_results": {"notes": ["Within 1.5 eV of the Fermi level the density of states, per eV and atom and averaged over about 0.1 eV, is highest (1.22) at the upper end of that range. Within 1.5 eV of the Fermi level it is lowest (0.079) at −0.05 eV."]}, "run_times": {"this_property": ["Our DFT code, r²SCAN single point with density of states (16 atoms, 160 k-points, 945-point k-mesh for the density of states): 50 s on 16 vCPUs (AMD EPYC)."]}}